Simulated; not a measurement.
{"formula": "RaGd2PdO5", "space_group": "P4/mbm", "property": "effective masses", "method": {"name": "r²SCAN without spin–orbit coupling or phonons, as the bare bands' conductivity masses, averaged over each edge's carriers at 300 K", "program": "The DFT code and BoltzTraP2 26.3.1"}, "notes": ["A carrier's mass is the harmonic mean over directions.", "The distance to the next band is the least at one k-point, among the states within 0.1 eV of the edge.", "Spin–orbit coupling on its heavy atoms can change the masses markedly.", "The moments are held in their order, which a real crystal may have lost at 300 K. Another order, even of nearly the same energy, can halve or double a heavy mass.", "Coordinates of k are in the reciprocal axes of the conventional cell.", "The remaining notes are on the crystal's structure and ground state.", "Nearly all the compounds of Ra from which the hull is built are copies of like elements' compounds, so a missing competing phase is likelier than usual.", "The gap in r²SCAN is typically 20 to 30% too narrow, by our tests.", "r²SCAN can choose the wrong magnetic order, or give one to a crystal that really has none."], "caution": "Some of these results are doubtful; see the notes after them.", "structure": {"cell": {"a": 6.651, "c": 5.924}, "sites": [["Ra", "2a", 0, 0, 0], ["Gd", "4h", 0.1739, 0.6739, 0.5], ["Pd", "2d", 0, 0.5, 0], ["O", "2b", 0, 0, 0.5], ["O", "8k", 0.3608, 0.8608, 0.2575]], "relaxed_in": "r²SCAN", "starting_structure": "a guess, made by putting other elements into another crystal's structure, with its cell estimated from like compounds, by learned potentials and a fit to DFT's volumes"}, "values": {"electron_mass_mₑ": 3.2, "electron_masses_by_direction_mₑ": {"in the ab plane": 5.6, "along c": 1.8}, "electron_density_of_states_mass_mₑ": 5.8, "effective_density_of_conduction_states_at_300_K_per_cm3": 3.5e+20, "conduction_bottom_at": "near k = (0.29, 0.29, 0.5)", "distance_to_the_next_conduction_band_of_its_spin_eV": 0.01, "hole_mass_mₑ": 3.5, "hole_masses_by_direction_mₑ": {"in the ab plane": 3.9, "along c": 2.9}, "hole_density_of_states_mass_mₑ": 4.7, "effective_density_of_valence_states_at_300_K_per_cm3": 2.6e+20, "valence_top_at": "Z", "distance_to_the_next_valence_band_of_its_spin_eV": 0.0}, "ground_state": {"method": "r²SCAN", "program": "dft", "energy_above_hull_meV_per_atom": 0, "magnetic_order": "antiferromagnetic"}, "notes_on_the_results": {"notes": ["The conduction band comes within 0.02 eV of its bottom at a point near k = (0.32, 0.25, 0.5) too."], "on_the_method": {"known_error": "We have no test on magnets or on bands as narrow as its electrons' and holes', whose masses depend strongly on the functional, and whose real carriers often hop as small polarons."}}, "run_times": {"this_property": ["r²SCAN single point with band energies, 6 runs (18 atoms, 144 k-points, spin-polarised): from 58 s (bands at 320 k-points) to 3.0 min (bands at 255 k-points) on 16 vCPUs, summing to 11 min.", "BoltzTraP2, band interpolation and Boltzmann transport (18 atoms, 16 bands, 528 irreducible k-points): 7 s on 4 vCPUs (AMD EPYC).", "Together these used 2.9 vCPU-hours."]}}